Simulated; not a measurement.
{"reaction": "TaH3Cp2 + Br → TaH2Cp2 + HBr", "what": "Abstraction in the gas: Br takes H from Ta.", "abbreviations": {"Cp": "cyclopentadienyl, C5H5"}, "about": "One reaction of two uncharged molecules in the gas. The first is a precursor for atomic layer or chemical vapour deposition, a fragment of one or the product of its earlier exchanges, and the other a co-reactant, etchant, by-product or radical that it may meet. Such reactions run where doses overlap, and are only analogues of those on a surface. The reaction was listed by rule, so the same pair may react faster in another way, and its molecules may never have been made. Each is taken as a monomer, though some, such as BH3 and many of Al's, dimerise. Formulas show which atoms are joined, and no multiple bonds.", "method": {"program": "PySCF 2.15.1, in Gaussian basis sets with density fitting. Elements beyond Kr have scalar-relativistic core potentials, and lighter ones no relativity.", "search": "The learned potential OrbMol-v2 searched each molecule's shapes, conformers and spins. It sought the path from random guesses with the bonds half made, and by drawing the free molecules together, and followed each saddle down on both sides. Isomers of one complex are taken to interconvert freely.", "structures": "The lowest few forms of each molecule and the lowest path's saddles were relaxed in ωB97X-D3(BJ), in def2-TZVP with def2-SVP on C and H. So were that path's intermediates, and the reactants' complex and the deepest one where the potential binds them by over 34 kJ/mol, in one whole spin. That functional also gave the harmonic vibrations (by finite differences), the dipoles, the Mayer bond orders and the Hirshfeld charges, whose free atoms are spherical, spin-restricted Hartree–Fock ones.", "energies": "Single points on those structures in def2-TZVPD, with no counterpoise correction. ωB97M-V is the main method, and each molecule has the spin that is lowest in it. Open shells are unrestricted, and so is a singlet saddle, pair's complex or molecule with a partly filled d shell, where ωB97X-D3(BJ) finds that lower. Those states were tested for stability only in that functional, from which the others start. The d⁰ molecules of Cr, Ru and Os were tested too, unless a doubt says otherwise, but are taken as open shells only where all four functionals prefer that by 8 kJ/mol or more, since exact exchange favours it. Other singlet molecules are restricted and untested. r²SCAN has no exact exchange, and usually puts barriers too low. Spin–orbit coupling is left out, but for the levels of free O, OH and halogen atoms, which are from separate first-order PBE0 runs in our DFT code.", "thermal_terms": "Ideal gases at 1 bar, of rigid rotors with unscaled harmonic vibrations, each in one conformer. The entropy of modes under about 100 cm⁻¹ is damped by Grimme's formula. All the methods share these terms.", "rates": "Transition-state theory from the free reactants over each saddle, with Eckart's tunnelling. That is in series with their meeting, as hard spheres 5 Å across, and with the products' parting, by detailed balance with such a meeting (or for a single product, with its falling apart at kT/h). They're forward rates, in the limit of high pressure, with any complex in a steady state. An error of 10 kJ/mol changes one eightfold at 300 °C. The shared entropies' error can be tenfold too, and isn't in the spread."}, "known_errors": ["Against measurements on small molecules, ωB97M-V missed three of our five marks. Its reaction enthalpies are off by 7 kJ/mol on average (8%) in 27 cases with no transition metal, which passed, and by 20 (24%) in 14 with one, which missed. Its 16 rates of abstraction are off threefold on average, which passed. Its 12 other rates are off twentyfold, and their changes between like cases by 106%, which missed. The worst are its only two of transition metals: Ti(NMe2)4 with NH3 is ten million times too slow, for no known reason, and Fe(CO)4 with H2, which changes spin, 20,000 times too fast. Its 20 activation energies are off by 7 kJ/mol (42%), which missed. In that order CCSD(T), which lacks that Ti case, is off by 6%, 16%, elevenfold, eightfold and 21%. Four more cases have no calculated rate. Nearly all the rates are of silanes and germanes, and none is of Mo, W, Ru, Rh or Ir, nor of an exchange between centres, a silylation, an addition to an oxo or a transfer of O.", "In 47 random cases with a rate, most of them small, a separate search from other random starts gave one over ten times higher in 1 (2%), by 300,000 times, and over ten times lower in 2.", "DFT refines only the potential's lowest saddle for a stage, unless that fails. "], "molecules": {"TaH3Cp2": {"spin": "singlet", "reacting_bonds": ["Ta–H 1.77 Å, order 0.92"], "charges_e": ["Ta +0.25"], "dipole_D": 2.84, "symmetry_number": 2}, "Br": {"spin": "doublet", "dipole_D": 0.0, "symmetry_number": 1}, "TaH2Cp2": {"spin": "doublet", "charges_e": ["Ta +0.26"], "dipole_D": 2.57, "symmetry_number": 2}, "HBr": {"spin": "singlet", "reacting_bonds": ["Br–H 1.42 Å, order 0.99"], "charges_e": ["Br -0.10"], "dipole_D": 0.95, "symmetry_number": 1}}, "reaction_enthalpy_at_298_K_kJ_mol": {"ωB97M-V": -99.1, "PW6B95-D3(BJ)": -98.5, "PBE0-D3(BJ)": -102.2, "r²SCAN-D4": -104.9, "range": "6.4 kJ/mol, 6% of their mean size", "signs": "agree"}, "of_which_zero_point_kJ_mol": -9.8, "reaction_entropy_at_298_K_J_mol_K": 31.3, "ωB97M-V_reaction_free_energy_at_1_bar_kJ_mol": {"100 °C": -110.7, "200 °C": -113.8, "300 °C": -116.9, "400 °C": -119.9}, "paths": [{"whole_spin": "doublet", "tries": 188, "path": "The lowest that one search found. A lower one may exist.", "another_search": "Those tries were in two searches, and the other's path is 3.5 powers of ten slower at 300 °C in ωB97M-V.", "stages": [{"no_barrier": "On the potential the free reactants can fall together into the products' complex with no barrier. ωB97X-D3(BJ) single points at 20 places on that approach, from +8 to -130 kJ/mol over those molecules in their lowest spins, show none over 4 kJ/mol, though one between two of them wouldn't show, and that functional and basis tend to bind more than ωB97M-V does."}], "lowest_complexes_found": [{"what": "the products' complex", "enthalpy_over_the_free_reactants_at_298_K_kJ_mol": {"ωB97M-V": -130.2, "PW6B95-D3(BJ)": -133.2, "PBE0-D3(BJ)": -144.8, "r²SCAN-D4": -146.5, "range": "16.3 kJ/mol, 12% of their mean size", "signs": "agree"}, "entropy_at_298_K_J_mol_K": -102.6, "parting": ["Ta–H 2.65 Å, order 0.10"], "forming": ["Br–H 1.49 Å, order 0.78"], "charge_on_the_first_reactants_atoms_e": 0.2, "spin_on_them": 0.98}, {"what": "the reactants' complex", "enthalpy_over_the_free_reactants_at_298_K_kJ_mol": {"ωB97M-V": 7.5, "PW6B95-D3(BJ)": 2.5, "PBE0-D3(BJ)": 3.8, "r²SCAN-D4": 9.8, "range": "7.3 kJ/mol, of values near zero", "signs": "agree"}, "entropy_at_298_K_J_mol_K": -102.8, "parting": ["Ta–H 1.75 Å, order 0.90"], "forming": ["Br–H 6.07 Å, order 0.00"], "charge_on_the_first_reactants_atoms_e": -0.05, "spin_on_them": 0.01}]}], "rates": {"caution": "Some of these results are doubtful; see the notes after them.", "no_saddle": "The methods enter only by the reaction's free energy, so their agreement says nothing of the rate's error.", "°C": [100, 200, 300, 400], "log10_rate_constant_cm3_per_molecule_and_s": {"hard spheres": [-9.6, -9.5, -9.5, -9.4]}, "ωB97M-V_log10_chance_per_collision": [0.0, 0.0, 0.0, 0.0], "ωB97M-V_limited_at_300_°C_by": "the reactants' meeting, so this is only a ceiling, and the need to line up can make the real rate far lower", "notes_on_the_results": {"caution": ["The other search's path has a saddle, whose enthalpy in ωB97M-V is +14 kJ/mol over the free reactants, and gives a log10 rate constant of -13.0 at 300 °C. The path here may go through as narrow a pass, whose entropy its ceiling leaves out, so the real rate may be as low as that."]}}, "doubts": ["An open 5d shell has strong spin–orbit coupling, which is left out, and can move these energies by tens of kJ/mol.", "Some of these results are doubtful; see the notes after them."], "notes_on_the_results": {"doubts": ["The other search's path has a saddle, whose enthalpy in ωB97M-V is +14 kJ/mol over the free reactants, and gives a log10 rate constant of -13.0 at 300 °C. The path here may go through as narrow a pass, whose entropy its ceiling leaves out, so the real rate may be as low as that."]}, "run_times": ["search over shapes, conformers and spins, with the learned potential OrbMol-v2, 3 runs (2 to 24 atoms): 14 to 188 s each on 4 vCPUs (AMD EPYC).", "ωB97X-D3(BJ) relaxations and vibrations, and single points in four functionals, in PySCF, 2 runs (23 to 24 atoms): 2,384 to 2,804 s each on 8 vCPUs (AMD EPYC).", "ωB97X-D3(BJ) relaxations and vibrations, and single points in four functionals, in PySCF, 2 runs (1 to 2 atoms): 7 to 10 s each on 4 vCPUs (AMD EPYC).", "search for a reaction's path, with the learned potential OrbMol-v2, 2 runs (25 atoms): 809 to 1,248 s each on 16 vCPUs (AMD EPYC).", "ωB97X-D3(BJ) saddle search and vibrations, and single points in four functionals, in PySCF (25 atoms): 22,284 s on 16 vCPUs (Intel Xeon).", "ωB97X-D3(BJ) relaxation of a complex, its vibrations, and single points in four functionals, in PySCF, 3 runs (25 atoms): 3,789 to 10,484 s each on 16 vCPUs (AMD EPYC, Intel Xeon).", "ωB97X-D3(BJ) single points along a path, in PySCF (25 atoms): 1,444 s on 16 vCPUs (AMD EPYC)."]}